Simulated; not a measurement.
{"formula": "Mn4Pt15Al", "space_group": "P4/mmm", "property": "plasma frequency and Fermi velocity", "method": {"name": "r²SCAN", "program": "The DFT code and BoltzTraP2 26.3.1", "known_error": "In our tests on 28 metals, its plasma frequencies missed the measured ones by 13% in the median and were mostly too high, most of all in the magnets Fe and FeSn, at 1.7 and 2.6 times the measured."}, "notes": ["BoltzTraP2 interpolated the bands from 17019 irreducible k-points. The sums over the Fermi surface are at 300 K, without spin–orbit coupling. The plasma frequency is Drude's, unscreened. All electrons are taken to have one mean free path λ, which isn't calculated. Correlations that make electrons heavier are left out.", "These are the figures of the magnetic order that is given, and can change much with that order.", "The remaining notes are on the crystal's structure and ground state.", "r²SCAN can give a metal moments that are too large, or that the real one lacks, and can choose the wrong order."], "structure": {"cell": {"a": 3.908, "c": 19.505}, "sites": [["Mn", "2g", 0, 0, 0.1994], ["Mn", "2g", 0, 0, 0.3998], ["Pt", "1c", 0.5, 0.5, 0], ["Pt", "2e", 0, 0.5, 0.5], ["Pt", "2h", 0.5, 0.5, 0.1989], ["Pt", "2h", 0.5, 0.5, 0.3999], ["Pt", "4i", 0, 0.5, 0.0985], ["Pt", "4i", 0, 0.5, 0.2996], ["Al", "1a", 0, 0, 0]], "relaxed_in": "r²SCAN", "starting_structure": "a guess, made by putting other elements into another crystal's structure, and relaxing or resizing it with learned potentials"}, "values": {"plasma_frequency_eV": 4.91, "rms_fermi_velocity_1e5_m_per_s": 4.29, "resistivity_times_mean_free_path_1e-16_ohm_m2": 9.74, "lowest_plasma_frequency_eV": 4.58, "highest_plasma_frequency_eV": 5.07, "resistivity_times_mean_free_path_along_best_axis_1e-16_ohm_m2": 9.08, "resistivity_times_mean_free_path_along_worst_axis_1e-16_ohm_m2": 11.4, "spin_polarisation_of_current_percent": 22}, "ground_state": {"method": "r²SCAN", "program": "dft", "energy_above_hull_meV_per_atom": 5, "magnetic_order": "ferromagnetic"}, "notes_on_the_results": {"notes": ["The plasma frequency is 5.07 eV in the ab plane and 4.58 along c, with a root mean square of 4.91.", "The resistivity times λ is 9.08 × 10⁻¹⁶ Ω m² in the ab plane and 11.4 along c, with a harmonic mean of 9.74.", "The mean plasma frequency is 3.84 eV for the majority spin and 3.06 eV for the minority spin, which add in squares. In these sums the two spins have 0.44 and 0.31 states per eV and atom, with root-mean-square velocities of 4.37 and 4.17 × 10⁵ m/s. With one relaxation time, the current's spin polarisation is 22%, in favour of the majority spin."]}, "run_times": {"this_property": ["r²SCAN single point with band energies, 157 runs (20 atoms, 784 k-points, spin-polarised): from 63 s (bands at 200 k-points) to 5.9 min (bands at 218 k-points) on 16 vCPUs, summing to 6.6 h.", "BoltzTraP2, band interpolation and Boltzmann transport, 6 runs (20 atoms, 29 bands): from 7 s (44 irreducible k-points) to 93 s (3,125 irreducible k-points) on 4 vCPUs (AMD EPYC), summing to 2.7 min.", "BoltzTraP2, band interpolation and Boltzmann transport, 2 runs (20 atoms, 29 bands): 7.4 min (8,232 irreducible k-points) and 36 min (17,019 irreducible k-points) on 32 vCPUs.", "Together these used 129 vCPU-hours."]}}